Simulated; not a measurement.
{"title": "Sn (adatom) + Si (top layer) → Sn (top layer) + Si (adatom), on Si(001)-2×1", "sort": "incorporation of an adatom", "process": "epitaxy on Si from the vapour, or its doping, pretreatment or contamination", "equation": "Sn (adatom) + Si (top layer) → Sn (top layer) + Si (adatom)", "surface": "Si(001)-2×1: rows of dimers, eight to a cell. It is clean.", "series": [{"series": "incorporation of an adatom, as the dopant changes (crystal: Si; face: (001)-2×1; cover: none)", "what_changes": "the dopant", "here": "Sn"}, {"series": "incorporation of an adatom, as the crystal changes (dopant: Sn; face: (001)-2×1; cover: none)", "what_changes": "the crystal", "here": "Si"}, {"series": "incorporation of an adatom, as the strain changes (dopant: Sn; crystal: Si; face: (001)-2×1; cover: none)", "what_changes": "the strain", "here": "none"}, {"series": "incorporation of an adatom, as the top layers change (dopant: Sn; crystal: Si; face: (001)-2×1; cover: none)", "what_changes": "the top layers", "here": "the crystal's own"}], "method": {"slab": "The slab has 7 atomic layers, and was built at the bulk's r²SCAN+rVV10 lattice constants. Its lowest two layers are held, as is the underside's ending of H. The top's reconstruction and cover were chosen, and weren't tested against others. For this record DFT relaxed all but the 64 held atoms of the slab's 145 (SnSi₁₁₂H₃₂), in a periodic cell of 15.37 by 15.37 Å at 90° (2.36 nm²) that is 25 Å high.", "dft": "Plane-wave PAW DFT in our DFT code, with a cutoff of 510 eV (around which the plane waves fade out), the single k-point (0.25, 0.25), Gaussian smearing of 0.02 eV and a dipole correction. Structures were converged on r²SCAN+rVV10's own forces, to 0.03 eV/Å unless a doubt says otherwise, by our optimiser, in which a learned potential only chooses the next point. Each energy is then a single point with a search for lower electronic states, magnetic ones included. The values in HSE06-D3(BJ), rev-vdW-DF2 and RPBE are such single points on r²SCAN+rVV10's structures, and not those methods' own minima or saddles. RPBE has no dispersion term, so can put a state that dispersion binds, as it does a large adsorbed molecule, far too high.", "search": "Where a state's sites or forms were searched, that was done with the potential PET-MAD (PET-MAD-S 1.6, learned from r²SCAN without spin), with D3(BJ) added. DFT relaxed the lowest few, and its lowest is given, passing over any that were seen to have split or swapped atoms. A lower form may exist."}, "known_errors": ["This sort of energy hasn't been checked against measurements.", "On our structures, mostly of non-metals, VASP's single points repeated 133 of r²SCAN+rVV10's barriers to 0.008 eV on average (1% of their mean size), and 159 reaction energies to 0.012 eV (1%). A finer k-mesh moved such values by under 0.01 eV on average (under 1%), and by 0.17 eV at most.", "Energies are electronic ones, extrapolated to no smearing, with no zero-point, thermal or entropy terms and no spin–orbit coupling. They hold for this slab and coverage, and the slab's size wasn't varied for this case."], "values": [{"quantity": "incorporation energy", "definition": "The change in energy as an adatom of Sn and one Si atom of the top layer swap roles, which is negative where that is favoured. Each adatom is in the lowest place that was found near the site, other than those in which it enters the lattice, which can be lower. No path between the two was calculated.", "eV": {"r²SCAN+rVV10": 0.19, "HSE06-D3(BJ)": 0.22, "rev-vdW-DF2": 0.22, "RPBE": 0.24}, "agreement": "The slab's 3 methods with dispersion agree on the sign, and span 0.03 eV, or 16% of r²SCAN+rVV10's value. RPBE, without dispersion, has the same sign as r²SCAN+rVV10."}], "notes": ["HSE06-D3(BJ)'s values are less sure, since the program warned of the state “Sn as an adatom” and the state “Sn in the top layer, and the Si atom that it displaced as an adatom nearby” (dispersion reference change)."], "states": {"about": "All of these are r²SCAN+rVV10's, unless a key names another method. An atom's number is its place in the cell, and a bonded neighbour is any atom within about 1.3 times the sum of the covalent radii, which at a saddle can be a mere contact. Bader's charges are left out where their basins were doubtful, and on a slab with covalent bonds between like atoms, where their signs can mislead. Löwdin's are on another scale, and are too positive by the electrons that their orbitals miss, as their mean shows. A slab's gap and edges are those of the whole thin slab at its k-points, surface states and underside included, so they aren't the material's own. Those points omit Γ, so they can overstate even the slab's gap, and serve only to compare states. The dipole is the whole cell's, and is positive where its positive end is on top.", "each": [{"state": "Sn as an adatom", "formula": "SnSi₁₁₂H₃₂", "forms_relaxed_by_dft": 8, "bonded_neighbours_Å": {"Sn145": "Si8 2.65, Si12 2.70, Si24 2.79", "Si11": "Si23 2.30, Si27 2.32, Si12 2.35"}, "loewdin_charges_e": {"Sn145": 0.23, "Si11": 0.23, "mean of all atoms": 0.04}, "gap_eV": {"r²SCAN+rVV10": 0.5, "HSE06-D3(BJ)": 0.84}, "band_edges_from_the_vacuum_eV": {"r²SCAN+rVV10": {"highest_filled": -5.11, "lowest_empty": -4.61}, "HSE06-D3(BJ)": {"highest_filled": -5.24, "lowest_empty": -4.4}}, "dipole_e_Å": -0.16, "positions_Å": "Si8 10.67 3.93 14.98; Si11 8.55 7.65 14.49; Si12 10.83 7.59 15.03; Si23 7.73 5.61 13.79; Si24 11.43 5.76 13.58; Si27 7.77 9.72 13.81; Sn145 12.26 5.64 16.24"}, {"state": "Sn in the top layer, and the Si atom that it displaced as an adatom nearby", "formula": "SnSi₁₁₂H₃₂", "forms_relaxed_by_dft": 8, "bonded_neighbours_Å": {"Si145": "Si10 2.36, Si6 2.39, Si22 2.40", "Sn11": "Si23 2.68, Si27 2.68, Si12 2.70"}, "loewdin_charges_e": {"Si145": 0.0, "Sn11": 0.06, "mean of all atoms": 0.04}, "gap_eV": {"r²SCAN+rVV10": 0.51, "HSE06-D3(BJ)": 0.85}, "band_edges_from_the_vacuum_eV": {"r²SCAN+rVV10": {"highest_filled": -5.19, "lowest_empty": -4.68}, "HSE06-D3(BJ)": {"highest_filled": -5.33, "lowest_empty": -4.47}}, "dipole_e_Å": -0.23, "positions_Å": "Si6 3.11 4.00 15.04; Si10 2.91 7.54 14.98; Sn11 8.17 7.66 15.68; Si12 10.65 7.70 14.63; Si22 3.82 5.76 13.55; Si23 7.73 5.81 13.79; Si27 7.75 9.53 13.82; Si145 4.31 5.88 15.90"}]}, "run_times": ["relaxations with the learned potential PET-MAD and D3(BJ), 2 runs (145 atoms): 276 to 1,009 s each on 8 vCPUs (AMD EPYC).", "r²SCAN+rVV10 relaxation in our DFT code, with the learned potential PET-MAD choosing the steps, 16 runs (145 atoms): 67 to 174 s each on 16 vCPUs (AMD EPYC, Intel Xeon).", "r²SCAN+rVV10 single point in our DFT code, with a search for lower electronic states, 16 runs (145 atoms): 121 to 298 s each on 16 vCPUs (AMD EPYC, Intel Xeon).", "rev-vdW-DF2 single point in our DFT code, with a search for lower electronic states, 2 runs (145 atoms): 65 to 126 s each on 16 vCPUs (AMD EPYC).", "RPBE single point in our DFT code, with a search for lower electronic states, 2 runs (145 atoms): 55 to 150 s each on 16 vCPUs (AMD EPYC, Intel Xeon).", "HSE06-D3(BJ) single point in our DFT code, with a search for lower electronic states, 2 runs (145 atoms): 18 to 19 s each on one H200."]}